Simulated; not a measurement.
{"material": "Cmce Ga(111) on P-3m1 CaMg₂N₂(0001)", "family": "metals on semiconductors and insulators", "design": {"substrate": "CaMg2N2", "film": "Ga", "fit": 1}, "method": "One abrupt interface between two stoichiometric slabs in vacuum, at 0 K, with the film strained to the substrate. Indices are on the axes of each space group's standard setting. Each crystal was relaxed beforehand in r²SCAN+rVV10 in VASP. The learned potential PET-MAD ranked its faces and endings, and with D3 chose the arrangement, and but for magnetic metals and some other magnets set the film's thinning and inner displacements and each slab's far face, which DFT holds as they are. r²SCAN+rVV10 in our DFT code (PAW, 480 eV, dipole correction) relaxed up to 6 Å on each side of the interface, and the same atoms of each slab alone, for up to three pairs of endings. The values are those of the pair with the highest work of separation less the cost of its two cuts, which is the potential's less what the bare slabs gain in DFT. Band edges are those of the unstrained bulk crystals in HSE06, plus any spin–orbit shift from r²SCAN in VASP, lined up by the atoms' potentials in each slab's middle, and followed to the interface along any field there.", "check_against_measurements": {"summary": "The barriers were compared with published measurements on 249 pairs, whatever face was measured and with a pair's two barriers related by its measured gap, and were 0.45 eV off for electrons and 0.53 for holes (root mean square), with the largest misses on wide gaps. Their differences between two substrates under one metal beat predicting none, though for electrons only narrowly without the gaps of over 5 eV, but those between two metals on one substrate didn't: they were 0.44 eV off against 0.38, though 70% of those measured at 0.2 eV or more had the right sign. The works were compared with those of 62 pairs, mostly from liquid drops on ceramics or glass and then raised by 28% (the median by which the solid metals' calculated surface energies exceed their liquids' measured surface tensions), and were 0.76 J/m² too high on average, most of all on nitrides, SiC and diamond, and their differences were worse than predicting none (1.04 against 0.54 J/m²). The dipole is unchecked. Where two metals' barriers were calculated to differ by 0.65 eV or more, the measured difference was typically a third of that, so a ranking of metals is the calculation's, and may not hold in real contacts. The 25 electron barriers that were calculated at 0.6 eV or less, with 1.5 eV or more for holes, were 0.5 eV too low on average. About a fifth of the library was added after this comparison: most of its magnets, ordered alloys and semimetals, every crystal of over 24 atoms, and those with Pr, Nd or a noble gas. Eleven electron barriers with those metals, seven of them Cr's, were then 0.77 eV off, or 0.43 without Cr on BN, which was 2.2 eV too low. Three more were stopped unfinished.", "properties": {"electron barrier": {"bar": "missed, with an error in a change of substrate of 0.63 eV, against a bar of 0.40 and 1.31 for predicting no change", "least_change_taken_as_resolved": "0.65 eV"}, "hole barrier": {"bar": "missed, with an error in a change of substrate of 0.80 eV, against a bar of 0.40 and 1.71 for predicting no change", "least_change_taken_as_resolved": "0.8 eV"}}, "failed": {"a barrier's change between two metals on one substrate": "an error of 0.44 eV, against a bar of 0.40 and 0.38 for predicting no change", "work of separation": "an error in a change of 1.04 J/m², against a bar of 0.45 and 0.54 for predicting no change"}}, "known_limit": "Against measurements of liquid metals on crystals with a gap, this method's works of separation did worse than predicting no change. They are those of ideal, clean faces, and can be many times the measured ones, above all on diamond, SiC and nitrides.", "warnings": ["Nothing tests how far the two crystals would react in time, or whether this interface could be grown. Other faces, endings or oxygen contents can give very different values."], "substrate": {"formula": "CaMg2N2", "space_group": "P-3m1", "lattice_lengths_A": [3.523, 3.523, 6.041], "face": "(0001)", "cells_in_the_ending": 1, "outer_planes_before_relaxing": "Mg, N at 0.6 Å, Ca at 2.2 Å", "on_the_relaxed_bare_face": "each element's outermost atom lies at a depth of 0.0 Å for Mg, 0.6 Å for N and 2.2 Å for Ca", "hse06_gap_eV": 3.31, "r2scan_rvv10_gap_without_spin_orbit_coupling_eV": 2.78, "spin_orbit_coupling_included": false, "bare_ionisation_energy_eV": 3.78, "bare_electron_affinity_eV": 0.47}, "film": {"formula": "Ga", "space_group": "Cmce", "lattice_lengths_A": [4.465, 7.564, 4.483], "face": "(111)", "cells_in_the_ending": 1, "outer_planes_before_relaxing": "Ga, Ga at 0.5 Å, Ga at 0.9 Å, Ga at 1.4 Å", "note": "The lattice lengths are the unstrained crystal's, and the bare levels the strained film's.", "bare_work_function_eV": 4.46}, "fit": "5 cells of Ga(111) on 12 of CaMg₂N₂(0001), with [2-1-1] along [1-100], in 129.0 Å² and 260 atoms; the film is strained by +3.4% and −3.8% in the plane and +0.5% along its normal", "values": {"electron_barrier_eV": 1.9, "hole_barrier_eV": 1.4, "work_of_separation_J_per_m2": 1.24, "shortest_distance_across_A": 1.97, "interface_dipole_eV": 2.08}, "standard_errors": {}, "definitions": {"electron_barrier_eV": "The substrate's conduction edge less the Fermi level.", "hole_barrier_eV": "The Fermi level less the substrate's valence edge.", "work_of_separation_J_per_m2": "The energy to part the interface into two relaxed slabs, with the film still strained.", "shortest_distance_across_A": "The shortest distance between an atom of the substrate and one of the film.", "interface_dipole_eV": "How far joining raises the film's levels against the substrate's, from where a common vacuum level puts them."}, "search": ["the learned potential PET-MAD, with D3's dispersion, relaxed 32 placings, and has a work of separation of 1.40 J/m² for this one", "CaMg₂N₂ ends, before relaxing and in one cell of its face, in Mg, N at 0.6 Å, Ca at 2.2 Å", "Ga ends, before relaxing and in one cell of its face, in Ga, Ga at 0.5 Å, Ga at 0.9 Å, Ga at 1.4 Å"], "other_endings": [], "bonding": "shortest distance across 1.97 Å (Ga–N, the film's atom first); contacts within 1.17 times their covalent radii and 0.7 Å of both atoms' shortest: Ga–N 3.1 per nm² at 1.97–2.00 Å, Ga–Mg 10.1 per nm² at 2.62–3.03 Å", "structure": {"cell_A": [[0.0, 12.205, 0.0], [-10.569, -6.102, 0.0], [0.0, 0.0, 43.2]], "symbols": "Mg N Ca N Mg Mg N Ca N Mg Mg N Ca N Mg Mg N Ca N Mg Mg N Ca N Mg Mg N Ca N Mg Mg N Ca N Mg Mg N Ca N Mg Mg N Ca N Mg Mg N Ca N Mg Mg N Ca N Mg Mg N Ca N Mg Mg N Ca N Mg Mg N Ca N Mg Mg N Ca N Mg Mg N Ca N Mg Mg N Ca N Mg Mg N Ca N Mg Mg N Ca N Mg Mg N Ca N Mg Mg N Ca N Mg Mg N Ca N Mg Mg N Ca N Mg Mg N Ca N Mg Mg N Ca N Mg Mg N Ca N Mg Mg N Ca N Mg Mg N Ca N Mg Mg N Ca N Mg Mg N Ca N Mg Mg N Ca N Mg Mg N Ca N Mg Mg N Ca N Mg Mg N Ca N Mg Mg N Ca N Mg Mg N Ca N Mg Ga Ga Ga Ga Ga Ga Ga Ga Ga Ga Ga Ga Ga Ga Ga Ga Ga Ga Ga Ga Ga Ga Ga Ga Ga Ga Ga Ga Ga Ga Ga Ga Ga Ga Ga Ga Ga Ga Ga Ga Ga Ga Ga Ga Ga Ga Ga Ga Ga Ga Ga Ga Ga Ga Ga Ga Ga Ga Ga Ga Ga Ga Ga Ga Ga Ga Ga Ga Ga Ga Ga Ga Ga Ga Ga Ga Ga Ga Ga Ga", "substrate_atoms": 180, "positions_from_the_learned_potential_A": [[-7.05, -2.03, 7.46], [-8.81, -1.02, 8.06], [-8.8, -3.05, 9.66], [-7.05, -2.03, 11.28], [-8.81, -1.02, 11.83], [-7.05, -2.03, 13.52], [-8.81, -1.02, 14.08], [-8.81, -3.05, 15.69], [-7.05, -2.03, 17.31], [-8.81, -1.02, 17.87], [-7.04, -2.03, 19.54], [-8.82, -1.02, 20.04], [-8.81, -3.01, 21.65], [-7.06, -2.01, 23.16], [-8.79, -1.02, 23.89], [-3.52, -2.03, 7.46], [-5.28, -1.02, 8.06], [-5.28, -3.05, 9.66], [-3.52, 10.17, 11.28], [-5.28, -1.02, 11.83], [-3.52, -2.03, 13.52], [-5.28, -1.02, 14.08], [-5.28, -3.05, 15.69], [-3.52, -2.03, 17.31], [-5.28, -1.02, 17.87], [-3.53, 10.17, 19.56], [-5.27, -1.02, 20.08], [-5.31, -3.01, 21.77], [-3.51, 10.16, 23.16], [-5.32, -1.03, 23.97], [-5.28, 1.02, 7.46], [-7.05, 2.04, 8.06], [-7.04, 0.0, 9.66], [-5.28, 1.02, 11.28], [-7.05, 2.03, 11.83], [-5.28, 1.02, 13.52], [-7.05, 2.03, 14.08], [-7.05, -0.0, 15.69], [-5.28, 1.02, 17.31], [-7.05, 2.03, 17.87], [-5.28, 1.02, 19.56], [-7.04, 2.05, 20.09], [-7.04, -0.0, 21.71], [-5.29, 1.0, 23.18], [-7.05, 1.98, 24.0], [-7.05, 4.07, 7.46], [-8.81, 5.09, 8.06], [-8.8, 3.06, 9.66], [-7.05, 4.07, 11.28], [-8.81, 5.09, 11.83], [-7.05, 4.07, 13.52], [-8.81, 5.09, 14.08], [-8.81, 3.05, 15.69], [-7.05, 4.07, 17.31], [-8.81, 5.09, 17.87], [-7.05, 4.07, 19.57], [-8.82, 5.1, 20.13], [-8.75, 3.01, 21.76], [-7.05, 4.07, 23.16], [-8.64, 5.18, 24.03], [-1.76, 1.02, 7.46], [-3.52, 2.04, 8.06], [-3.52, 0.0, 9.66], [-1.76, 1.02, 11.28], [-3.52, 2.03, 11.83], [-1.76, 1.02, 13.52], [-3.52, 2.03, 14.08], [-3.52, -0.0, 15.69], [-1.76, 1.02, 17.31], [-3.52, 2.03, 17.87], [-1.77, 1.01, 19.57], [-3.51, 2.04, 20.15], [-3.58, -0.04, 21.73], [-1.73, 0.99, 23.77], [-3.7, 1.94, 24.12], [-3.52, 4.07, 7.46], [-5.28, 5.09, 8.06], [-5.28, 3.06, 9.66], [-3.52, 4.07, 11.28], [-5.28, 5.09, 11.83], [-3.52, 4.07, 13.52], [-5.28, 5.09, 14.08], [-5.28, 3.05, 15.69], [-3.52, 4.07, 17.31], [-5.28, 5.09, 17.87], [-3.53, 4.06, 19.57], [-5.27, 5.1, 20.14], [-5.34, 3.03, 21.75], [-3.54, 4.14, 23.73], [-5.51, 5.11, 24.09], [-5.28, 7.12, 7.46], [-7.05, -4.07, 8.06], [-7.04, 6.11, 9.66], [-5.28, 7.12, 11.28], [-7.05, 8.14, 11.83], [-5.28, 7.12, 13.52], [-7.05, 8.14, 14.08], [-7.05, 6.1, 15.69], [-5.28, 7.12, 17.31], [-7.05, 8.14, 17.87], [-5.28, 7.12, 19.56], [-7.04, 8.13, 20.09], [-7.1, 6.11, 21.69], [-5.32, 7.24, 23.71], [-7.28, -3.92, 23.95], [-8.81, -5.08, 7.46], [-10.57, -4.07, 8.06], [-10.56, -6.1, 9.66], [-8.81, 7.12, 11.28], [-10.57, -4.07, 11.83], [-8.81, -5.09, 13.52], [-0.0, 2.03, 14.08], [0.0, 0.0, 15.69], [-8.81, -5.09, 17.31], [-0.0, 2.03, 17.87], [-8.81, -5.08, 19.55], [-0.03, 2.02, 20.13], [-10.51, -6.06, 21.74], [-8.83, -5.08, 23.14], [-10.41, -3.95, 24.01], [-10.57, -2.03, 7.46], [-1.76, 5.09, 8.06], [-1.75, 3.06, 9.66], [-10.57, -2.03, 11.28], [-1.76, 5.09, 11.83], [-0.0, 4.07, 13.52], [-1.76, 5.09, 14.08], [-1.76, 3.05, 15.69], [-0.0, 4.07, 17.31], [-1.76, 5.09, 17.87], [-0.01, 4.06, 19.54], [-1.78, 5.06, 20.13], [-1.71, 3.08, 21.76], [-10.57, -2.02, 23.15], [-1.58, 5.19, 24.0], [-1.76, 7.12, 7.46], [-3.52, 8.14, 8.06], [-3.52, 6.11, 9.66], [-1.76, 7.12, 11.28], [-3.52, 8.14, 11.83], [-1.76, 7.12, 13.52], [-3.52, 8.14, 14.08], [-3.52, 6.1, 15.69], [-1.76, 7.12, 17.31], [-3.52, 8.14, 17.87], [-1.76, 7.1, 19.55], [-3.52, 8.12, 20.12], [-3.48, 6.11, 21.76], [-1.76, 7.11, 23.13], [-3.36, 8.22, 24.0], [-8.81, 1.02, 7.46], [-10.57, 2.04, 8.06], [-10.56, 0.0, 9.66], [-8.81, 1.02, 11.28], [-10.57, 2.03, 11.83], [-8.81, 1.02, 13.52], [-0.0, 8.14, 14.08], [-0.0, 6.1, 15.69], [-8.81, 1.02, 17.31], [-0.0, 8.14, 17.87], [-8.8, 1.03, 19.54], [-0.0, 8.15, 20.09], [-10.53, -0.03, 21.64], [-8.77, 0.98, 23.16], [-10.53, 1.77, 23.9], [-10.57, 4.07, 7.46], [-1.76, -1.02, 8.06], [-1.75, 9.16, 9.66], [-10.57, 4.07, 11.28], [-1.76, 11.19, 11.83], [-0.0, 10.17, 13.52], [-1.76, 11.19, 14.08], [-1.76, 9.15, 15.69], [-0.0, 10.17, 17.31], [-1.76, 11.19, 17.87], [-10.56, 4.07, 19.56], [-1.74, 11.19, 20.15], [-1.8, 9.1, 21.66], [-10.48, 3.97, 23.78], [-1.83, 11.02, 24.04], [-6.48, 5.64, 35.74], [-2.57, 3.84, 35.59], [-2.52, 6.35, 35.4], [-4.98, 4.14, 34.53], [-2.93, 4.95, 33.07], [-7.73, 5.86, 32.84], [-5.56, 4.88, 32.1], [-3.86, 6.97, 31.68], [-6.06, 3.01, 30.25], [-4.38, 5.08, 29.75], [-2.13, 4.18, 29.22], [-7.02, 5.0, 28.83], [-4.88, 5.7, 27.29], [-1.2, 4.71, 26.83], [-7.46, 6.1, 26.55], [-3.51, 4.25, 25.72], [-2.25, 10.52, 35.74], [-8.92, 2.62, 35.59], [-8.86, 5.13, 35.4], [-0.75, 9.02, 34.53], [-9.28, 3.73, 33.07], [-3.5, -1.46, 32.84], [-1.34, 9.76, 32.1], [-10.2, 5.75, 31.68], [-1.81, 7.91, 30.27], [-0.15, 10.04, 29.73], [-8.57, 2.87, 29.12], [-2.74, 9.96, 28.88], [-0.82, 11.09, 27.36], [-7.68, 3.56, 26.58], [-3.31, -1.27, 26.48], [-10.25, 3.67, 25.71], [-4.36, 1.98, 35.74], [-0.46, 0.18, 35.59], [-0.4, 2.69, 35.4], [-2.87, 0.48, 34.53], [-0.82, 1.29, 33.07], [-5.61, 2.2, 32.84], [-3.45, 1.22, 32.1], [-1.75, 3.31, 31.68], [-3.97, -0.63, 30.24], [-2.27, 1.48, 29.74], [-0.05, 0.54, 29.2], [-4.84, 1.42, 28.83], [-2.78, 2.37, 27.32], [-9.68, -5.0, 26.68], [-5.39, 2.52, 26.54], [-1.6, 0.89, 25.76], [-0.13, 6.86, 35.74], [-6.8, -1.04, 35.59], [-6.75, 1.47, 35.4], [-9.21, -0.75, 34.53], [-7.16, 0.07, 33.07], [-1.39, 7.08, 32.84], [-9.79, -0.0, 32.1], [-8.09, 2.09, 31.68], [-10.21, -1.81, 30.24], [-8.62, 0.28, 29.57], [-6.45, -0.85, 29.07], [-0.56, 6.39, 28.81], [-9.26, 1.44, 26.96], [-5.41, -0.01, 26.69], [-1.2, 7.26, 26.41], [-7.83, -0.54, 26.64], [-8.59, -2.9, 35.74], [-4.69, 7.5, 35.59], [-4.63, -2.19, 35.4], [-7.1, 7.8, 34.53], [-5.05, 8.62, 33.07], [-9.84, -2.68, 32.84], [-7.68, -3.67, 32.1], [-5.98, -1.57, 31.68], [-8.12, 6.67, 30.27], [-6.5, -3.43, 29.66], [-4.32, 7.71, 29.17], [-9.06, -3.48, 28.84], [-7.01, -2.99, 27.07], [-3.35, 8.38, 26.86], [-9.57, -2.46, 26.45], [-5.43, 7.58, 25.67]], "relaxed_positions_A": [[-7.05, -2.03, 7.46], [-8.81, -1.02, 8.06], [-8.8, -3.05, 9.66], [-7.05, -2.03, 11.28], [-8.81, -1.02, 11.83], [-7.05, -2.03, 13.52], [-8.81, -1.02, 14.08], [-8.81, -3.05, 15.69], [-7.05, -2.03, 17.31], [-8.81, -1.02, 17.87], [-7.03, -2.03, 19.55], [-8.82, -1.02, 20.06], [-8.81, -3.01, 21.65], [-7.06, -2.01, 23.16], [-8.8, -1.03, 23.91], [-3.52, -2.03, 7.46], [-5.28, -1.02, 8.06], [-5.28, -3.05, 9.66], [-3.52, 10.17, 11.28], [-5.28, -1.02, 11.83], [-3.52, -2.03, 13.52], [-5.28, -1.02, 14.08], [-5.28, -3.05, 15.69], [-3.52, -2.03, 17.31], [-5.28, -1.02, 17.87], [-3.53, 10.17, 19.57], [-5.27, -1.01, 20.1], [-5.31, -3.02, 21.79], [-3.51, 10.16, 23.17], [-5.33, -1.02, 23.99], [-5.28, 1.02, 7.46], [-7.05, 2.04, 8.06], [-7.04, 0.0, 9.66], [-5.28, 1.02, 11.28], [-7.05, 2.03, 11.83], [-5.28, 1.02, 13.52], [-7.05, 2.03, 14.08], [-7.05, 0.0, 15.69], [-5.28, 1.02, 17.31], [-7.05, 2.03, 17.87], [-5.29, 1.02, 19.57], [-7.04, 2.05, 20.1], [-7.05, -0.01, 21.73], [-5.29, 1.01, 23.18], [-7.05, 1.98, 24.0], [-7.05, 4.07, 7.46], [-8.81, 5.09, 8.06], [-8.8, 3.06, 9.66], [-7.05, 4.07, 11.28], [-8.81, 5.09, 11.83], [-7.05, 4.07, 13.52], [-8.81, 5.09, 14.08], [-8.81, 3.05, 15.69], [-7.05, 4.07, 17.31], [-8.81, 5.09, 17.87], [-7.05, 4.07, 19.57], [-8.82, 5.1, 20.14], [-8.76, 3.01, 21.78], [-7.05, 4.07, 23.15], [-8.64, 5.19, 24.03], [-1.76, 1.02, 7.46], [-3.52, 2.04, 8.06], [-3.52, 0.0, 9.66], [-1.76, 1.02, 11.28], [-3.52, 2.03, 11.83], [-1.76, 1.02, 13.52], [-3.52, 2.03, 14.08], [-3.52, 0.0, 15.69], [-1.76, 1.02, 17.31], [-3.52, 2.03, 17.87], [-1.77, 1.02, 19.57], [-3.51, 2.04, 20.16], [-3.59, -0.03, 21.74], [-1.74, 1.0, 23.78], [-3.7, 1.95, 24.12], [-3.52, 4.07, 7.46], [-5.28, 5.09, 8.06], [-5.28, 3.06, 9.66], [-3.52, 4.07, 11.28], [-5.28, 5.09, 11.83], [-3.52, 4.07, 13.52], [-5.28, 5.09, 14.08], [-5.28, 3.05, 15.69], [-3.52, 4.07, 17.31], [-5.28, 5.09, 17.87], [-3.53, 4.07, 19.57], [-5.28, 5.1, 20.15], [-5.35, 3.03, 21.75], [-3.55, 4.14, 23.74], [-5.52, 5.09, 24.09], [-5.28, 7.12, 7.46], [-7.05, -4.07, 8.06], [-7.04, 6.11, 9.66], [-5.28, 7.12, 11.28], [-7.05, 8.14, 11.83], [-5.28, 7.12, 13.52], [-7.05, 8.14, 14.08], [-7.05, 6.1, 15.69], [-5.28, 7.12, 17.31], [-7.05, 8.14, 17.87], [-5.28, 7.13, 19.56], [-7.04, 8.13, 20.1], [-7.1, 6.1, 21.69], [-5.32, 7.23, 23.69], [-7.3, -3.92, 23.96], [-8.81, -5.08, 7.46], [-10.57, -4.07, 8.06], [-10.56, -6.1, 9.66], [-8.81, 7.12, 11.28], [-10.57, -4.07, 11.83], [-8.81, -5.09, 13.52], [0.0, 2.03, 14.08], [0.0, 0.0, 15.69], [-8.81, -5.09, 17.31], [0.0, 2.03, 17.87], [-8.81, -5.08, 19.55], [-0.02, 2.02, 20.14], [-10.52, -6.05, 21.75], [-8.83, -5.07, 23.13], [-10.4, -3.94, 24.02], [-10.57, -2.03, 7.46], [-1.76, 5.09, 8.06], [-1.75, 3.06, 9.66], [-10.57, -2.03, 11.28], [-1.76, 5.09, 11.83], [0.0, 4.07, 13.52], [-1.76, 5.09, 14.08], [-1.76, 3.05, 15.69], [0.0, 4.07, 17.31], [-1.76, 5.09, 17.87], [-0.01, 4.06, 19.55], [-1.78, 5.07, 20.14], [-1.72, 3.09, 21.78], [-10.57, -2.02, 23.14], [-1.57, 5.2, 24.02], [-1.76, 7.12, 7.46], [-3.52, 8.14, 8.06], [-3.52, 6.11, 9.66], [-1.76, 7.12, 11.28], [-3.52, 8.14, 11.83], [-1.76, 7.12, 13.52], [-3.52, 8.14, 14.08], [-3.52, 6.1, 15.69], [-1.76, 7.12, 17.31], [-3.52, 8.14, 17.87], [-1.77, 7.1, 19.56], [-3.52, 8.12, 20.14], [-3.49, 6.11, 21.79], [-1.76, 7.12, 23.13], [-3.34, 8.23, 24.02], [-8.81, 1.02, 7.46], [-10.57, 2.04, 8.06], [-10.56, 0.0, 9.66], [-8.81, 1.02, 11.28], [-10.57, 2.03, 11.83], [-8.81, 1.02, 13.52], [0.0, 8.14, 14.08], [0.0, 6.1, 15.69], [-8.81, 1.02, 17.31], [0.0, 8.14, 17.87], [-8.8, 1.02, 19.55], [-0.0, 8.14, 20.1], [-10.54, -0.02, 21.66], [-8.78, 0.98, 23.18], [-10.54, 1.78, 23.93], [-10.57, 4.07, 7.46], [-1.76, -1.02, 8.06], [-1.75, 9.16, 9.66], [-10.57, 4.07, 11.28], [-1.76, 11.19, 11.83], [0.0, 10.17, 13.52], [-1.76, 11.19, 14.08], [-1.76, 9.15, 15.69], [0.0, 10.17, 17.31], [-1.76, 11.19, 17.87], [-10.56, 4.07, 19.57], [-1.75, 11.19, 20.16], [-1.8, 9.1, 21.67], [-10.49, 3.97, 23.8], [-1.84, 11.03, 24.05], [-6.42, 5.59, 35.8], [-2.52, 3.79, 35.65], [-2.46, 6.29, 35.46], [-4.93, 4.08, 34.59], [-2.88, 4.9, 33.13], [-7.67, 5.81, 32.9], [-5.51, 4.82, 32.16], [-3.81, 6.92, 31.74], [-6.03, 3.02, 30.28], [-4.39, 5.07, 29.79], [-2.13, 4.18, 29.33], [-7.02, 5.02, 28.82], [-4.84, 5.75, 27.33], [-1.2, 4.65, 26.85], [-7.46, 6.07, 26.55], [-3.53, 4.26, 25.73], [-2.19, 10.47, 35.8], [-8.86, 2.57, 35.65], [-8.8, 5.07, 35.46], [-0.7, 8.96, 34.59], [-9.22, 3.68, 33.13], [-3.44, -1.52, 32.9], [-1.28, 9.71, 32.16], [-10.15, 5.7, 31.74], [-1.77, 7.91, 30.32], [-0.16, 10.04, 29.77], [-8.55, 2.9, 29.24], [-2.72, 9.94, 28.88], [-0.77, 11.14, 27.41], [-7.68, 3.53, 26.59], [-3.27, -1.32, 26.52], [-10.23, 3.7, 25.74], [-4.31, 1.92, 35.8], [-0.4, 0.12, 35.65], [-0.35, 2.63, 35.46], [-2.81, 0.42, 34.59], [-0.76, 1.24, 33.13], [-5.56, 2.15, 32.9], [-3.39, 1.16, 32.16], [-1.69, 3.26, 31.74], [-3.93, -0.63, 30.27], [-2.28, 1.46, 29.78], [-0.02, 0.55, 29.32], [-4.84, 1.42, 28.84], [-2.75, 2.39, 27.36], [-9.68, -5.03, 26.68], [-5.38, 2.47, 26.54], [-1.6, 0.91, 25.77], [-0.08, 6.81, 35.8], [-6.75, -1.1, 35.65], [-6.69, 1.41, 35.46], [-9.15, -0.8, 34.59], [-7.11, 0.02, 33.13], [-1.33, 7.03, 32.9], [-9.74, -0.06, 32.16], [-8.03, 2.04, 31.74], [-10.18, -1.82, 30.29], [-8.65, 0.29, 29.64], [-6.46, -0.8, 29.21], [-0.59, 6.36, 28.82], [-9.27, 1.47, 27.06], [-5.43, -0.13, 26.77], [-1.19, 7.22, 26.44], [-7.87, -0.52, 26.65], [-8.53, -2.96, 35.8], [-4.63, 7.45, 35.65], [-4.58, -2.25, 35.46], [-7.04, 7.74, 34.59], [-4.99, 8.56, 33.13], [-9.78, -2.74, 32.9], [-7.62, -3.72, 32.16], [-5.92, -1.62, 31.74], [-8.07, 6.68, 30.31], [-6.55, -3.4, 29.69], [-4.33, 7.76, 29.31], [-9.07, -3.47, 28.83], [-6.93, -2.93, 27.05], [-3.37, 8.27, 26.92], [-9.56, -2.49, 26.45], [-5.45, 7.56, 25.66]], "largest_force_eV_per_A": 0.029}, "run_times": ["structure search with the learned potential PET-MAD and D3 (260 atoms): 348 s on 16 vCPUs (Intel Xeon).", "r²SCAN+rVV10 potentials and edges of a bulk crystal in our DFT code (5 atoms): 5 s on 16 vCPUs (AMD EPYC).", "HSE06 band edges of a bulk crystal in our DFT code (5 atoms): 5 s on 16 vCPUs (AMD EPYC).", "r²SCAN+rVV10 relaxation of a slab in our DFT code, 3 runs (80 to 260 atoms): 111 to 877 s each on 16 vCPUs (AMD EPYC).", "r²SCAN+rVV10 single point of a slab in our DFT code (260 atoms): 744 s on 60 vCPUs (Intel Xeon).", "r²SCAN+rVV10 single point of a slab in our DFT code, 2 runs (80 to 180 atoms): 172 to 596 s each on 16 vCPUs (Intel Xeon)."]}